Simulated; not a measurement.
{"film": "amorphous In–Ga–Zn oxide (In:Ga:Zn = 3:1:1)", "defect": "one F in place of an O", "method": "Plane-wave PAW DFT in our DFT code, at the one k-point (¼, ¼, ¼) and at the film's own fixed lattice. r²SCAN found the structures, with the middle of a smooth cutoff at 330 eV in the searches and then at 540 eV. HSE06, DD-PBE0 and HISS are single points at those structures, at 510 eV. DD-PBE0 has 1/ε∞ = 0.26 of exact exchange, by the film's calculated ε∞, and HISS is a double range-separated hybrid. An even number of electrons was relaxed without spin, and then tested for a lower magnetic state in r²SCAN, but not in the hybrids. \"HSE06, relaxed\" is no single point, but has each structure converged again in HSE06. At each charge DFT relaxed starting structures about the site. Where a first round of those gave a form of the wanted sort, with an even number of electrons, a learned potential proposed more. The lowest form of that sort was taken, which needn't be the lowest in the cell. Where hops were searched, it then settled, step by step, into any lower minimum that it reaches with its charge kept, either over less than 0.2 eV or, if that minimum is no hop away, by a way no higher than its lowest hop. The film wasn't annealed about it. At +1 it's the ion F⁻ at the chosen O's site, or within 2.5 Å of it. At −1, r²SCAN searched for a form that traps two further electrons on metals, of which one lies within 4.2 Å of that site or of the ion. Where there is none, or the level (+1/−1) lies over the conduction edge, it's a shallow donor as far as this search shows, and any such trap is at most metastable. Its starts had the ion at or beside its site, so that form and level are for an ion that has had no time to diffuse away. Parting into a neutral vacancy and a distant ion is often lower, and is estimated apart, where both were calculated. That adds the vacancy's formation energy to that of the added ion that is its cell's lowest in r²SCAN, with no interaction or barrier. Charge 0 wasn't searched, since all three traps of one electron that we tested gave it to the band in a larger cell. A hop moves the defect by over 1.5 Å, or changes which anions are bonded to each other. It keeps its charge all the way, and in r²SCAN has a barrier back of at least 0.15 eV. Ways on which the charge leaves for a band weren't aimed at, and don't count. A move of under 2.5 Å counts only if the ion both loses a metal and gains one. Changing places with an O was hardly searched. A hop may only cross the void that it's in, and leaving that can take several times as much, so the lowest doesn't show how mobile it is. Its hops were aimed at places between the film's atoms. Most leave its own site vacant, though an O may move in. Those by way of a second vacancy, which may be far lower, weren't searched. A hop's barrier is r²SCAN's highest saddle over the start, with no zero-point energy or correction for images. Where it has several, those within 0.1 eV of that one were tested too, and some lower ones, as where its prefactor is large. Its rate adds the waiting time over any of them that lengthens the wait by a quarter or more in some method. An untested one may still be the slowest. A rate is along that one way, and counts no time in any minimum but the start. A hop's end may fall further. A single hop may be undone, so these aren't the activation energies of diffusion. Rates are from harmonic transition-state theory with quantum modes and no thermal expansion, times Skodje and Truhlar's tunnelling factor for a parabolic barrier. A prefactor is one saddle's rate divided by exp(−barrier/kT), so it includes the zero-point energy, which the barrier leaves out. Every method's rate has r²SCAN's prefactor, in which any other mode within 15 cm⁻¹ of zero counts as 15. A hop is a site's lowest of its sort in r²SCAN, even where the defect would sooner ionise. A site has no value where none of that sort was converged, and may have none where its search suggests a lower one, so those that have one needn't be typical. Nor has it one in a method in which the hop is shallow, with a filled level at its start or a counted saddle over the conduction edge or within 0.3 eV of it. Of a site's hops that end with the same sort of bonds among anions, only the lowest counts, and none does where a lower way was left unjoined. Two sites that lead to one form and hop count once. Each quantity is over the sites that have it in all the methods shown, if there are at least four, and a method that lacks over a fifth of its sites isn't shown. Any groups are by the metals about the defect's anion at the start.", "film's_making": "The film is modelled by 8 cubic, periodic and stoichiometric cells of 168 atoms, with no surface and no hydrogen of their own. A learned potential cooled each from a melt, at 10 K/ps from 1,900 to 700 K, at no pressure. r²SCAN relaxed the cells to zero pressure, though a cube keeps a shear stress of about 1 GPa, and aged them: it put a vacancy (neutral, and +2) or a proton at each O, or a hydride beside each metal atom, relaxed, undid that and relaxed again, and kept any form that was over 0.04 eV lower with no O–O or metal–metal bond. A wider search can still find lower ones. A sputtered or ALD film isn't made so, and its structure may differ.", "known_errors": {"hops": "At 14 sites of seven such defects in two compositions, r²SCAN's search was repeated with about twice the starts and paths. Two, of F and Cl in an O's place, found lower starts and hadn't ended. Of the others' 14 lowest barriers, eight stayed within 0.05 eV, and six fell, by 3 to 23%, so a lower hop is often missed. Converged again in cells four times as large, in r²SCAN at the lower cutoff, 13 barriers moved by 0.06 eV (root mean square; 4% of their mean), and one of them by about 20%. Another, which moves 26 atoms, didn't converge there. At the same structures, 94 r²SCAN barriers, none of them O₂'s, differed in VASP by 0.05 eV (root mean square; 4% of their mean), and the oxide ion's by 9%. Against the RPA at the same structures, 131 barriers of F, Cl, N₂ and the oxide ion differed by 8% in r²SCAN, 4% in HSE06, 5% in DD-PBE0 and 14% in HISS (root mean squares, over their mean of 1.3 eV). These defects' prefactors weren't tested, and nor was the harmonic approximation."}, "lab_check": {"hops": "We know of no measured barrier or rate that is surely this defect's, so these values are unchecked."}, "density_g/cm³": 6.27, "sites": "16 in 8 cells, each an O that was chosen at random, apart from its cell's others", "of_which_are_in_a_lower_form_of_their_cell,_to_which_the_defect_led,_and_needn't_be_typical": 2, "sites_at_which_a_hop_was_found,_by_charge": {"+1": 16}, "the barrier of the lowest hop found at charge +1 (F moves to another place), in eV": {"sites": 13, "mean": {"r²SCAN": 1.51, "HSE06": 1.49, "DD-PBE0": 1.5, "HISS": 1.52, "HSE06, relaxed": 1.49}, "standard_deviation": {"r²SCAN": 0.67, "HSE06": 0.7, "DD-PBE0": 0.71, "HISS": 0.76, "HSE06, relaxed": 0.7}, "least": {"r²SCAN": 0.32, "HSE06": 0.27, "DD-PBE0": 0.26, "HISS": 0.19, "HSE06, relaxed": 0.28}, "most": {"r²SCAN": 2.45, "HSE06": 2.44, "DD-PBE0": 2.44, "HISS": 2.5, "HSE06, relaxed": 2.42}, "HSE06's_mean_by_the_metals": {"In2Zn": "1.32 at 3 sites", "In3": "1.81 at 3 sites"}}, "log10 of the rate per second of the lowest hop found at charge +1 (F moves to another place), at 100 °C": {"sites": 12, "mean": {"r²SCAN": -6.9, "HSE06": -6.5, "DD-PBE0": -6.6, "HISS": -6.7, "HSE06, relaxed": -6.5}, "standard_deviation": {"r²SCAN": 8.7, "HSE06": 8.9, "DD-PBE0": 9.0, "HISS": 9.6, "HSE06, relaxed": 8.9}}, "log10 of the rate per second of the lowest hop found at charge +1 (F moves to another place), at 250 °C": {"sites": 12, "mean": {"r²SCAN": -1.2, "HSE06": -1.0, "DD-PBE0": -1.0, "HISS": -1.1, "HSE06, relaxed": -1.0}, "standard_deviation": {"r²SCAN": 6.2, "HSE06": 6.3, "DD-PBE0": 6.3, "HISS": 6.7, "HSE06, relaxed": 6.3}}, "log10 of the rate per second of the lowest hop found at charge +1 (F moves to another place), at 400 °C": {"sites": 12, "mean": {"r²SCAN": 1.9, "HSE06": 2.1, "DD-PBE0": 2.1, "HISS": 2.0, "HSE06, relaxed": 2.1}, "standard_deviation": {"r²SCAN": 4.8, "HSE06": 4.9, "DD-PBE0": 4.9, "HISS": 5.2, "HSE06, relaxed": 4.8}}}